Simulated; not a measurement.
{"formula": "La5Ag2C2", "space_group": "Pbam", "property": "plasma frequency and Fermi velocity", "method": {"name": "r²SCAN", "program": "The DFT code and BoltzTraP2 26.3.1", "known_error": "In our tests on 28 metals, its plasma frequencies missed the measured ones by 13% in the median and were mostly too high, most of all in the magnets Fe and FeSn, at 1.7 and 2.6 times the measured."}, "notes": ["BoltzTraP2 interpolated the bands from 1368 irreducible k-points. The sums over the Fermi surface are at 300 K, without spin–orbit coupling. The plasma frequency is Drude's, unscreened. All electrons are taken to have one mean free path λ, which isn't calculated. Correlations that make electrons heavier are left out.", "These are the figures of the magnetic order that is given, and can change much with that order.", "The remaining notes are on the crystal's structure and ground state.", "r²SCAN can give a metal moments that are too large, or that the real one lacks, and can choose the wrong order."], "caution": "The crystal's structure or ground state is in some doubt; see the notes after the results.", "values": {"plasma_frequency_eV": 1.75, "rms_fermi_velocity_1e5_m_per_s": 2.0, "resistivity_times_mean_free_path_1e-16_ohm_m2": 36.3, "lowest_plasma_frequency_eV": 1.68, "highest_plasma_frequency_eV": 1.84, "resistivity_times_mean_free_path_along_best_axis_1e-16_ohm_m2": 33.3, "resistivity_times_mean_free_path_along_worst_axis_1e-16_ohm_m2": 38.4, "spin_polarisation_of_current_percent": -1}, "structure": {"cell": {"a": 9.088, "b": 13.386, "c": 4.036}, "sites": [["La", "2a", 0, 0, 0], ["La", "4g", 0.165, 0.2982, 0], ["La", "4h", 0.1559, 0.5607, 0.5], ["Ag", "4h", 0.0495, 0.824, 0.5], ["C", "4g", 0.0394, 0.4557, 0]], "relaxed_in": "r²SCAN", "starting_structure": "a guess, made by putting other elements into another crystal's structure, and relaxing or resizing it with learned potentials"}, "ground_state": {"method": "r²SCAN", "program": "dft", "energy_above_hull_meV_per_atom": 0, "magnetic_order": "ferromagnetic", "kind_of_order_is_decided_in_this_method": false}, "notes_on_the_results": {"notes": ["The plasma frequency is 1.84 eV along c, 1.72 along b and 1.68 along a, with a root mean square of 1.75.", "The resistivity times λ is 33.3 × 10⁻¹⁶ Ω m² along c, 37.8 along a and 38.4 along b, with a harmonic mean of 36.3.", "The mean plasma frequency is 1.23 eV for the majority spin and 1.24 eV for the minority spin, which add in squares. In these sums the two spins have 0.41 and 0.39 states per eV and atom, with root-mean-square velocities of 1.97 and 2.04 × 10⁵ m/s. With one relaxation time, the current's spin polarisation is 1%, in favour of the minority spin.", "The remaining notes are on the crystal's structure and ground state.", "The magnetic order is undecided, since the lowest states are too close to rank with confidence."]}, "run_times": {"this_property": ["r²SCAN single point with band energies, 13 runs (18 atoms, 192 k-points, spin-polarised): from 60 s (bands at 204 k-points) to 5.7 min (bands at 320 k-points) on 16 vCPUs, summing to 35 min.", "BoltzTraP2, band interpolation and Boltzmann transport, 5 runs (18 atoms, 27 bands): from 3 s (40 irreducible k-points) to 13 s (1,368 irreducible k-points) on 4 vCPUs (Intel Xeon), summing to 27 s.", "Together these used 9.3 vCPU-hours."]}}